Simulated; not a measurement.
{"material": "P4₂/mnm MgF₂(100) on F-43m GaP(110)", "family": "junctions of semiconductors and insulators", "design": {"substrate": "GaP", "film": "MgF2", "fit": 1}, "method": "One abrupt interface between two stoichiometric slabs in vacuum, at 0 K, with the film strained to the substrate. Indices are on the axes of each space group's standard setting. Each crystal was relaxed beforehand in r²SCAN+rVV10 in VASP. The learned potential PET-MAD ranked its faces and endings, and with D3 chose the arrangement, and but for magnetic metals and some other magnets set the film's thinning and inner displacements and each slab's far face, which DFT holds as they are. r²SCAN+rVV10 in our DFT code (PAW, 480 eV, dipole correction) relaxed up to 6 Å on each side of the interface, and the same atoms of each slab alone, for up to three pairs of endings. The values are those of the pair with the highest work of separation less the cost of its two cuts, which is the potential's less what the bare slabs gain in DFT. Band edges are those of the unstrained bulk crystals in HSE06, plus any spin–orbit shift from r²SCAN in VASP, lined up by the atoms' potentials in each slab's middle, and followed to the interface along any field there.", "check_against_measurements": {"summary": "The valence offsets were compared with published measurements on 103 pairs, whatever face was measured, and the conduction offsets on 40, many of them derived from measured gaps. They were 0.91 and 0.93 eV off (root mean square). Half of the valence offsets were within 0.38 eV, but 19 missed by over 1 eV, and the worst by 3.9 eV. Sorted afterwards, those with a face that is said to be made neutral by a partly filled plane, or with a warning of a field, did no better than predicting no change, and those with a gap of over 6 eV were about 1.2 eV off. The work and the dipole are unchecked. About a fifth of the library was added after this comparison: most of its magnets, ordered alloys and semimetals, every crystal of over 24 atoms, and those with Pr, Nd or a noble gas.", "properties": {"valence offset": {"bar": "missed, with a mean error in a change of 0.92 eV, against a bar of 0.35 and 1.76 for predicting no change", "least_change_taken_as_resolved": "0.95 eV"}, "conduction offset": {"bar": "missed, with a mean error in a change of 0.70 eV, against a bar of 0.35 and 1.42 for predicting no change", "least_change_taken_as_resolved": "0.95 eV"}}}, "known_limit": "Our DFT code often warns that a k-mesh, which is shifted off Γ, lacks the crystal's symmetry. For 107 bulk crystals with that warning, the HSE06 gaps were within 0.1 eV of VASP's. Its effect on the slabs is untested.", "warnings": ["Nothing tests how far the two crystals would react in time, or whether this interface could be grown. Other faces, endings or oxygen contents can give very different values."], "caution": "Some of these results are doubtful; see the notes after them.", "substrate": {"formula": "GaP", "space_group": "F-43m", "lattice_lengths_A": [5.434, 5.434, 5.434], "face": "(110)", "cells_in_the_ending": 1, "outer_planes_before_relaxing": "GaP, GaP at 1.9 Å", "on_the_relaxed_bare_face": "each element's outermost atom lies at a depth of 0.0 Å for P and 0.6 Å for Ga", "hse06_gap_eV": 2.21, "r2scan_rvv10_gap_without_spin_orbit_coupling_eV": 1.79, "spin_orbit_coupling_included": true, "bare_ionisation_energy_eV": 5.74, "bare_electron_affinity_eV": 3.53}, "film": {"formula": "MgF2", "space_group": "P4_2/mnm", "lattice_lengths_A": [4.586, 4.586, 3.027], "face": "(100)", "cells_in_the_ending": 1, "outer_planes_before_relaxing": "F, Mg at 0.9 Å, F at 1.8 Å, F at 2.3 Å", "on_the_relaxed_bare_face": "each element's outermost atom lies at a depth of 0.0 Å for F and 0.9 Å for Mg", "note": "The lattice lengths are the unstrained crystal's, and the bare levels the strained film's.", "hse06_gap_eV": 9.63, "r2scan_rvv10_gap_without_spin_orbit_coupling_eV": 8.14, "spin_orbit_coupling_included": false, "bare_ionisation_energy_eV": 11.28, "bare_electron_affinity_eV": 1.65}, "fit": "3 cells of MgF₂(100) on 2 of GaP(110), with [01-1] along [001], in 41.8 Å² and 112 atoms; the film is strained by +3.7% and −3.2% in the plane and +0.5% along its normal", "values": {"valence_offset_eV": -6.07, "conduction_offset_eV": 1.35, "work_of_separation_J_per_m2": 0.5, "shortest_distance_across_A": 1.95, "interface_dipole_eV": -0.53, "alignment": "straddling (type I), with the lower conduction edge in GaP and the higher valence edge in GaP"}, "standard_errors": {}, "definitions": {"valence_offset_eV": "The film's valence edge less the substrate's.", "conduction_offset_eV": "The film's conduction edge less the substrate's.", "work_of_separation_J_per_m2": "The energy to part the interface into two relaxed slabs, with the film still strained.", "shortest_distance_across_A": "The shortest distance between an atom of the substrate and one of the film.", "interface_dipole_eV": "How far joining raises the film's levels against the substrate's, from where a common vacuum level puts them."}, "search": ["the learned potential PET-MAD, with D3's dispersion, relaxed 32 placings, and has a work of separation of 0.51 J/m² for this one", "GaP ends, before relaxing and in one cell of its face, in GaP, GaP at 1.9 Å", "MgF₂ ends, before relaxing and in one cell of its face, in F, Mg at 0.9 Å, F at 1.8 Å, F at 2.3 Å"], "other_endings": [], "bonding": "shortest distance across 1.95 Å (F–Ga, the film's atom first); contacts within 1.17 times their covalent radii and 0.7 Å of both atoms' shortest: F–Ga 4.8 per nm² at 1.95–2.02 Å, Mg–P 4.8 per nm² at 2.58–2.85 Å", "structure": {"cell_A": [[0.0, 5.434, 0.0], [-7.685, 0.0, 0.0], [0.0, 0.0, 50.4]], "symbols": "Ga P Ga P Ga P Ga P Ga P Ga P Ga P Ga P Ga P Ga P Ga P Ga P Ga P Ga P Ga P Ga P Ga P Ga P Ga P Ga P F Mg F F Mg F F Mg F F Mg F F Mg F F Mg F F Mg F F Mg F F Mg F F Mg F F Mg F F Mg F F Mg F F Mg F F Mg F F Mg F F Mg F F Mg F F Mg F F Mg F F Mg F F Mg F F Mg F F Mg F", "substrate_atoms": 40, "positions_from_the_learned_potential_A": [[-1.93, 2.34, 7.19], [-3.85, 1.2, 6.59], [-3.84, 0.0, 8.64], [-1.92, 4.08, 8.73], [-1.92, 2.7, 10.66], [-3.84, 1.34, 10.62], [-3.84, 0.0, 12.56], [-1.92, 4.08, 12.56], [-1.92, 2.72, 14.48], [-3.84, 1.36, 14.48], [-3.84, 0.0, 16.4], [-1.92, 4.08, 16.4], [-1.92, 2.72, 18.32], [-3.84, 1.36, 18.32], [-3.83, 5.39, 20.2], [-1.91, 4.04, 20.26], [-1.93, 2.72, 22.26], [-3.84, 1.38, 22.04], [-3.93, 5.34, 23.78], [-2.0, 4.12, 24.16], [-5.77, 2.34, 7.19], [-0.01, 1.2, 6.59], [-0.0, 0.0, 8.64], [-5.77, 4.08, 8.73], [-5.76, 2.7, 10.66], [-0.0, 1.34, 10.62], [0.0, 0.0, 12.56], [-5.76, 4.08, 12.56], [-5.76, 2.72, 14.48], [0.0, 1.36, 14.48], [0.0, 0.0, 16.4], [-5.76, 4.08, 16.4], [-5.76, 2.72, 18.32], [0.0, 1.36, 18.32], [-0.01, 0.01, 20.25], [-5.78, 4.07, 20.24], [-5.75, 2.68, 22.16], [-0.0, 1.35, 22.19], [-7.61, 5.12, 23.85], [-5.71, 3.85, 24.17], [-6.98, 2.85, 43.81], [-0.22, 4.25, 42.87], [-6.01, 4.21, 42.03], [-0.92, 3.26, 41.36], [-0.18, 1.59, 40.51], [-7.11, 5.38, 39.63], [-7.11, 2.66, 39.06], [-0.18, 4.31, 38.18], [-6.08, 4.12, 37.29], [-0.96, 3.21, 36.77], [-0.18, 1.59, 35.88], [-7.1, 5.4, 34.99], [-7.1, 2.69, 34.47], [-0.18, 4.31, 33.57], [-6.08, 4.12, 32.68], [-0.96, 3.21, 32.16], [-0.18, 1.59, 31.27], [-7.09, 5.39, 30.39], [-7.1, 2.68, 29.81], [-0.18, 4.32, 28.99], [-6.08, 4.18, 27.98], [-0.91, 3.35, 27.47], [-0.22, 1.67, 26.83], [-7.12, 0.42, 25.64], [-1.85, 4.66, 43.81], [-2.78, 0.63, 42.87], [-0.89, 0.59, 42.03], [-3.48, 5.07, 41.36], [-2.74, 3.4, 40.51], [-1.99, 1.75, 39.63], [-1.99, 4.48, 39.06], [-2.75, 0.68, 38.18], [-0.96, 0.49, 37.29], [-3.52, 5.02, 36.77], [-2.75, 3.4, 35.88], [-1.97, 1.78, 34.99], [-1.97, 4.5, 34.47], [-2.75, 0.68, 33.57], [-0.96, 0.49, 32.68], [-3.52, 5.02, 32.16], [-2.75, 3.4, 31.27], [-2.0, 1.75, 30.35], [-2.01, 4.44, 29.8], [-2.78, 0.61, 28.9], [-0.92, 0.53, 28.19], [-3.54, 4.84, 27.35], [-2.67, 3.2, 26.49], [-1.84, 1.58, 25.9], [-4.42, 1.04, 43.81], [-5.34, 2.44, 42.87], [-3.45, 2.4, 42.03], [-6.04, 1.45, 41.36], [-5.31, 5.21, 40.51], [-4.55, 3.57, 39.63], [-4.55, 0.85, 39.06], [-5.31, 2.5, 38.18], [-3.52, 2.3, 37.29], [-6.08, 1.4, 36.77], [-5.31, 5.21, 35.88], [-4.54, 3.59, 34.99], [-4.54, 0.88, 34.47], [-5.31, 2.5, 33.57], [-3.52, 2.3, 32.68], [-6.08, 1.4, 32.16], [-5.31, 5.21, 31.27], [-4.53, 3.6, 30.36], [-4.57, 0.83, 29.78], [-5.28, 2.54, 28.95], [-3.53, 2.24, 27.97], [-6.09, 1.5, 27.54], [-5.33, 5.37, 26.58], [-4.34, 0.99, 25.32]], "relaxed_positions_A": [[-1.93, 2.34, 7.19], [-3.85, 1.2, 6.59], [-3.84, 0.0, 8.64], [-1.92, 4.08, 8.73], [-1.92, 2.7, 10.66], [-3.84, 1.34, 10.62], [-3.84, 0.0, 12.56], [-1.92, 4.08, 12.56], [-1.92, 2.72, 14.48], [-3.84, 1.36, 14.48], [-3.84, 0.0, 16.4], [-1.92, 4.08, 16.4], [-1.92, 2.72, 18.32], [-3.84, 1.36, 18.32], [-3.82, 5.39, 20.2], [-1.9, 4.04, 20.27], [-1.93, 2.73, 22.27], [-3.83, 1.38, 22.05], [-3.92, 5.35, 23.8], [-1.98, 4.12, 24.18], [-5.77, 2.34, 7.19], [-0.01, 1.2, 6.59], [-0.0, 0.0, 8.64], [-5.77, 4.08, 8.73], [-5.76, 2.7, 10.66], [-0.0, 1.34, 10.62], [0.0, 0.0, 12.56], [-5.76, 4.08, 12.56], [-5.76, 2.72, 14.48], [0.0, 1.36, 14.48], [0.0, 0.0, 16.4], [-5.76, 4.08, 16.4], [-5.76, 2.72, 18.32], [0.0, 1.36, 18.32], [-0.01, 0.01, 20.25], [-5.77, 4.08, 20.25], [-5.74, 2.69, 22.16], [0.0, 1.36, 22.2], [-7.59, 5.13, 23.85], [-5.69, 3.84, 24.2], [-6.99, 2.85, 43.81], [-0.23, 4.26, 42.87], [-6.03, 4.22, 42.03], [-0.93, 3.27, 41.36], [-0.2, 1.6, 40.51], [-7.13, 5.38, 39.64], [-7.12, 2.67, 39.06], [-0.2, 4.32, 38.19], [-6.09, 4.12, 37.29], [-0.97, 3.22, 36.78], [-0.2, 1.6, 35.88], [-7.11, 5.41, 34.99], [-7.11, 2.69, 34.47], [-0.2, 4.32, 33.58], [-6.09, 4.12, 32.68], [-0.97, 3.22, 32.17], [-0.2, 1.6, 31.27], [-7.11, 5.39, 30.42], [-7.1, 2.7, 29.84], [-0.19, 4.34, 28.99], [-6.1, 4.2, 28.0], [-0.94, 3.35, 27.5], [-0.23, 1.68, 26.82], [-7.11, 0.45, 25.65], [-1.87, 4.67, 43.81], [-2.79, 0.64, 42.87], [-0.9, 0.6, 42.03], [-3.49, 5.08, 41.36], [-2.76, 3.41, 40.51], [-2.0, 1.76, 39.64], [-2.0, 4.48, 39.06], [-2.76, 0.69, 38.19], [-0.97, 0.5, 37.29], [-3.53, 5.03, 36.78], [-2.76, 3.41, 35.88], [-1.99, 1.79, 34.99], [-1.99, 4.51, 34.47], [-2.76, 0.69, 33.58], [-0.97, 0.5, 32.68], [-3.53, 5.03, 32.17], [-2.76, 3.41, 31.27], [-2.02, 1.76, 30.37], [-2.02, 4.46, 29.83], [-2.79, 0.62, 28.87], [-0.92, 0.55, 28.21], [-3.57, 4.84, 27.38], [-2.7, 3.2, 26.48], [-1.87, 1.56, 25.96], [-4.43, 1.04, 43.81], [-5.36, 2.45, 42.87], [-3.46, 2.41, 42.03], [-6.06, 1.46, 41.36], [-5.32, 5.22, 40.51], [-4.56, 3.57, 39.64], [-4.56, 0.86, 39.06], [-5.32, 2.5, 38.19], [-3.53, 2.31, 37.29], [-6.09, 1.41, 36.78], [-5.32, 5.22, 35.88], [-4.55, 3.6, 34.99], [-4.55, 0.88, 34.47], [-5.32, 2.5, 33.58], [-3.53, 2.31, 32.68], [-6.09, 1.41, 32.17], [-5.32, 5.22, 31.27], [-4.55, 3.6, 30.38], [-4.56, 0.85, 29.81], [-5.28, 2.56, 28.95], [-3.55, 2.26, 27.99], [-6.11, 1.49, 27.59], [-5.36, 5.38, 26.57], [-4.35, 1.02, 25.35]], "largest_force_eV_per_A": 0.061}, "notes_on_the_results": {"warnings": ["The joined cell has rearranged, moving an atom of F in MgF₂ by 2.9 Å, and another search could end elsewhere.", "The crystals have begun to react or mix, and the values include that. These atoms have lost at least half of their shortest bonds to their own crystal, and are bonded to the other: 1 F of MgF₂ (from Mg to Ga)."]}, "run_times": ["structure search with the learned potential PET-MAD and D3 (112 atoms): 248 s on 16 vCPUs (AMD EPYC).", "r²SCAN+rVV10 potentials and edges of a bulk crystal in our DFT code, 2 runs (2 to 6 atoms): 3 s each on 16 vCPUs (AMD EPYC).", "HSE06 band edges of a bulk crystal in our DFT code, 2 runs (2 to 6 atoms): 5 to 8 s each on 16 vCPUs (Intel Xeon).", "r²SCAN+rVV10 relaxation of a slab in our DFT code, 3 runs (40 to 112 atoms): 19 to 171 s each on 16 vCPUs (AMD EPYC).", "r²SCAN+rVV10 single point of a slab in our DFT code, 3 runs (40 to 112 atoms): 18 to 89 s each on 16 vCPUs (AMD EPYC)."]}